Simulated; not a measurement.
{"material": "I4/mmm SrO₂(001) on P-3m1 Hf₂N₂S(01-11)", "family": "junctions of semiconductors and insulators", "design": {"substrate": "Hf2N2S", "film": "SrO2", "fit": 1}, "method": "One abrupt interface between two stoichiometric slabs in vacuum, at 0 K, with the film strained to the substrate. Indices are on the axes of each space group's standard setting. Each crystal was relaxed beforehand in r²SCAN+rVV10 in VASP. The learned potential PET-MAD ranked its faces and endings, and with D3 chose the arrangement, and but for magnetic metals and some other magnets set the film's thinning and inner displacements and each slab's far face, which DFT holds as they are. r²SCAN+rVV10 in our DFT code (PAW, 480 eV, dipole correction) relaxed up to 6 Å on each side of the interface, and the same atoms of each slab alone, for up to three pairs of endings. The values are those of the pair with the highest work of separation less the cost of its two cuts, which is the potential's less what the bare slabs gain in DFT. Band edges are those of the unstrained bulk crystals in HSE06, plus any spin–orbit shift from r²SCAN in VASP, lined up by the atoms' potentials in each slab's middle, and followed to the interface along any field there.", "check_against_measurements": {"summary": "The valence offsets were compared with published measurements on 103 pairs, whatever face was measured, and the conduction offsets on 40, many of them derived from measured gaps. They were 0.91 and 0.93 eV off (root mean square). Half of the valence offsets were within 0.38 eV, but 19 missed by over 1 eV, and the worst by 3.9 eV. Sorted afterwards, those with a face that is said to be made neutral by a partly filled plane, or with a warning of a field, did no better than predicting no change, and those with a gap of over 6 eV were about 1.2 eV off. The work and the dipole are unchecked. About a fifth of the library was added after this comparison: most of its magnets, ordered alloys and semimetals, every crystal of over 24 atoms, and those with Pr, Nd or a noble gas.", "properties": {"valence offset": {"bar": "missed, with a mean error in a change of 0.92 eV, against a bar of 0.35 and 1.76 for predicting no change", "least_change_taken_as_resolved": "0.95 eV"}, "conduction offset": {"bar": "missed, with a mean error in a change of 0.70 eV, against a bar of 0.35 and 1.42 for predicting no change", "least_change_taken_as_resolved": "0.95 eV"}}}, "known_limit": "Our DFT code often warns that a k-mesh, which is shifted off Γ, lacks the crystal's symmetry. For 107 bulk crystals with that warning, the HSE06 gaps were within 0.1 eV of VASP's. Its effect on the slabs is untested.", "warnings": ["Nothing tests how far the two crystals would react in time, or whether this interface could be grown. Other faces, endings or oxygen contents can give very different values."], "substrate": {"formula": "Hf2N2S", "space_group": "P-3m1", "lattice_lengths_A": [3.571, 3.571, 6.394], "face": "(01-11)", "cells_in_the_ending": 1, "outer_planes_before_relaxing": "N, Hf₂S at 0.8 Å, N at 1.7 Å, N at 2.8 Å", "on_the_relaxed_bare_face": "each element's outermost atom lies at a depth of 0.0 Å for N, 0.6 Å for S and 0.7 Å for Hf", "hse06_gap_eV": 1.75, "r2scan_rvv10_gap_without_spin_orbit_coupling_eV": 1.18, "spin_orbit_coupling_included": true, "bare_ionisation_energy_eV": 5.6, "bare_electron_affinity_eV": 3.85}, "film": {"formula": "SrO2", "space_group": "I4/mmm", "lattice_lengths_A": [3.532, 3.532, 6.64], "face": "(001)", "cells_in_the_ending": 1, "outer_planes_before_relaxing": "O, Sr at 0.7 Å, O at 1.5 Å", "on_the_relaxed_bare_face": "each element's outermost atom lies at a depth of 0.0 Å for O and 0.8 Å for Sr", "note": "The lattice lengths are the unstrained crystal's, and the bare levels the strained film's.", "hse06_gap_eV": 4.7, "r2scan_rvv10_gap_without_spin_orbit_coupling_eV": 3.46, "spin_orbit_coupling_included": true, "bare_ionisation_energy_eV": 6.01, "bare_electron_affinity_eV": 1.31}, "fit": "4 cells of SrO₂(001) on 2 of Hf₂N₂S(01-11), with [100] along [2-1-10], in 50.7 Å² and 152 atoms; the film is strained by +1.1% and +0.5% in the plane and −0.1% along its normal", "values": {"valence_offset_eV": -2.54, "conduction_offset_eV": 0.41, "work_of_separation_J_per_m2": 0.96, "shortest_distance_across_A": 2.42, "interface_dipole_eV": -2.13, "alignment": "straddling (type I), with the lower conduction edge in Hf₂N₂S and the higher valence edge in Hf₂N₂S"}, "standard_errors": {}, "definitions": {"valence_offset_eV": "The film's valence edge less the substrate's.", "conduction_offset_eV": "The film's conduction edge less the substrate's.", "work_of_separation_J_per_m2": "The energy to part the interface into two relaxed slabs, with the film still strained.", "shortest_distance_across_A": "The shortest distance between an atom of the substrate and one of the film.", "interface_dipole_eV": "How far joining raises the film's levels against the substrate's, from where a common vacuum level puts them."}, "search": ["the learned potential PET-MAD, with D3's dispersion, relaxed 32 placings, and has a work of separation of 1.04 J/m² for this one", "Hf₂N₂S ends, before relaxing and in one cell of its face, in N, Hf₂S at 0.8 Å, N at 1.7 Å, N at 2.8 Å", "SrO₂ ends, before relaxing and in one cell of its face, in O, Sr at 0.7 Å, O at 1.5 Å"], "other_endings": [], "bonding": "shortest distance across 2.42 Å (O–Hf, the film's atom first); contacts within 1.17 times their covalent radii and 0.7 Å of both atoms' shortest: O–Hf 7.9 per nm² at 2.42–2.47 Å, Sr–N 3.9 per nm² at 2.55 Å, Sr–S 3.9 per nm² at 3.00 Å", "structure": {"cell_A": [[3.571, 0.0, 0.0], [0.0, 14.205, 0.0], [0.0, 0.0, 53.76]], "symbols": "N Hf S Hf N N Hf S Hf N N Hf S Hf N N Hf S Hf N N Hf S Hf N N Hf S Hf N N Hf S Hf N N Hf S Hf N N Hf S Hf N N Hf S Hf N N Hf S Hf N N Hf S Hf N N Hf S Hf N N Hf S Hf N N Hf S Hf N N Hf S Hf N O Sr O O Sr O O Sr O O Sr O O Sr O O Sr O O Sr O O Sr O O Sr O O Sr O O Sr O O Sr O O Sr O O Sr O O Sr O O Sr O O Sr O O Sr O O Sr O O Sr O O Sr O O Sr O O Sr O O Sr O", "substrate_atoms": 80, "positions_from_the_learned_potential_A": [[3.56, 5.53, 6.61], [1.78, 4.67, 7.28], [0.0, 2.26, 7.24], [1.78, 0.23, 7.63], [1.78, 6.5, 8.36], [1.79, 4.0, 9.3], [0.0, 3.12, 10.03], [1.78, 1.0, 10.21], [1.79, 5.91, 10.34], [0.0, 5.05, 11.02], [3.57, 2.63, 12.12], [1.79, 1.78, 12.86], [1.79, 6.73, 12.96], [3.57, 4.58, 13.06], [1.79, 3.73, 13.8], [1.79, 1.28, 14.91], [0.0, 0.44, 15.64], [3.57, 5.39, 15.74], [1.79, 3.23, 15.85], [0.0, 2.38, 16.58], [1.79, 7.04, 17.69], [0.0, 6.19, 18.42], [1.79, 4.04, 18.53], [3.57, 1.89, 18.63], [1.79, 1.04, 19.37], [3.57, 5.69, 20.47], [1.79, 4.84, 21.21], [0.0, 2.69, 21.31], [1.79, 0.54, 21.42], [1.79, 6.79, 22.15], [1.85, 4.35, 23.24], [0.06, 3.49, 23.98], [1.8, 1.35, 24.07], [1.86, 6.3, 24.22], [0.08, 5.43, 24.93], [0.12, 2.97, 25.99], [1.85, 2.19, 26.78], [3.44, 14.2, 26.82], [0.19, 4.92, 26.99], [1.98, 4.04, 27.64], [1.78, 12.63, 6.61], [3.57, 11.77, 7.28], [1.79, 9.37, 7.24], [3.56, 7.33, 7.63], [3.56, 13.6, 8.36], [0.0, 11.1, 9.3], [1.79, 10.23, 10.03], [3.57, 8.1, 10.21], [0.0, 13.02, 10.34], [1.79, 12.16, 11.02], [1.79, 9.73, 12.12], [0.0, 8.88, 12.86], [0.0, 13.83, 12.96], [1.79, 11.68, 13.06], [0.0, 10.83, 13.8], [3.57, 8.39, 14.91], [1.79, 7.54, 15.64], [1.79, 12.49, 15.74], [3.57, 10.34, 15.85], [1.79, 9.49, 16.58], [3.57, 14.14, 17.69], [1.79, 13.29, 18.42], [3.57, 11.14, 18.53], [1.79, 8.99, 18.63], [0.0, 8.14, 19.37], [1.79, 12.8, 20.47], [0.0, 11.95, 21.21], [1.79, 9.8, 21.31], [3.57, 7.64, 21.42], [0.0, 13.9, 22.15], [3.51, 11.46, 23.24], [1.72, 10.6, 23.98], [3.56, 8.46, 24.06], [3.5, 13.4, 24.22], [1.71, 12.53, 24.93], [1.67, 10.07, 25.99], [3.51, 9.29, 26.78], [1.92, 7.1, 26.82], [1.6, 12.02, 26.99], [3.38, 11.14, 27.64], [2.67, 3.54, 47.15], [0.89, 5.32, 46.35], [2.68, 3.55, 45.64], [0.88, 5.33, 43.82], [2.67, 7.1, 43.07], [0.9, 5.33, 42.33], [2.68, 7.1, 40.51], [0.9, 5.33, 39.76], [2.68, 7.1, 39.01], [0.9, 5.33, 37.2], [2.68, 7.1, 36.45], [0.9, 5.33, 35.7], [2.68, 7.1, 33.88], [0.89, 5.34, 33.17], [2.65, 7.15, 32.38], [1.08, 5.15, 30.47], [2.26, 7.2, 29.88], [0.38, 5.68, 29.24], [2.67, 14.2, 47.15], [0.89, 1.77, 46.35], [2.68, 14.2, 45.64], [0.88, 1.78, 43.82], [2.67, 3.55, 43.07], [0.9, 1.78, 42.33], [2.68, 3.55, 40.51], [0.9, 1.78, 39.76], [2.68, 3.55, 39.01], [0.9, 1.78, 37.2], [2.68, 3.55, 36.45], [0.9, 1.78, 35.7], [2.68, 3.55, 33.88], [0.93, 1.78, 33.23], [2.7, 3.53, 32.39], [1.27, 1.87, 30.36], [2.95, 3.55, 29.94], [1.16, 1.59, 28.87], [2.67, 10.65, 47.15], [0.89, 12.42, 46.35], [2.68, 10.65, 45.64], [0.88, 12.43, 43.82], [2.67, 0.0, 43.07], [0.9, 12.43, 42.33], [2.68, 0.0, 40.51], [0.9, 12.43, 39.76], [2.68, 0.0, 39.01], [0.9, 12.43, 37.2], [2.68, 0.0, 36.45], [0.9, 12.43, 35.7], [2.68, 0.0, 33.88], [0.9, 12.44, 33.16], [2.71, 0.04, 32.38], [0.71, 12.25, 30.47], [3.1, 0.1, 29.88], [1.41, 12.78, 29.24], [2.67, 7.1, 47.15], [0.89, 8.87, 46.35], [2.68, 7.1, 45.64], [0.88, 8.88, 43.82], [2.67, 10.66, 43.07], [0.9, 8.88, 42.33], [2.68, 10.66, 40.51], [0.9, 8.88, 39.76], [2.68, 10.66, 39.01], [0.9, 8.88, 37.2], [2.68, 10.66, 36.45], [0.9, 8.88, 35.7], [2.68, 10.66, 33.88], [0.86, 8.88, 33.23], [2.66, 10.64, 32.39], [0.51, 8.97, 30.36], [2.4, 10.65, 29.94], [0.63, 8.68, 28.87]], "relaxed_positions_A": [[3.56, 5.53, 6.61], [1.78, 4.67, 7.28], [0.0, 2.26, 7.24], [1.78, 0.23, 7.63], [1.78, 6.5, 8.36], [1.79, 4.0, 9.3], [0.0, 3.12, 10.03], [1.78, 1.0, 10.21], [1.79, 5.91, 10.34], [0.0, 5.05, 11.02], [3.57, 2.63, 12.12], [1.79, 1.78, 12.86], [1.79, 6.73, 12.96], [3.57, 4.58, 13.06], [1.79, 3.73, 13.8], [1.79, 1.28, 14.91], [0.0, 0.44, 15.64], [3.57, 5.39, 15.74], [1.79, 3.23, 15.85], [0.0, 2.38, 16.58], [1.79, 7.04, 17.69], [0.0, 6.19, 18.42], [1.79, 4.04, 18.53], [3.57, 1.89, 18.63], [1.79, 1.04, 19.37], [3.57, 5.69, 20.47], [1.79, 4.84, 21.21], [0.0, 2.69, 21.31], [1.79, 0.54, 21.42], [1.79, 6.79, 22.15], [1.84, 4.35, 23.25], [0.06, 3.5, 23.97], [1.8, 1.35, 24.1], [1.84, 6.3, 24.21], [0.07, 5.44, 24.95], [0.1, 2.97, 26.0], [1.85, 2.18, 26.76], [3.45, 14.23, 26.91], [0.17, 4.89, 26.99], [1.97, 4.02, 27.67], [1.78, 12.63, 6.61], [3.57, 11.77, 7.28], [1.79, 9.37, 7.24], [3.56, 7.33, 7.63], [3.56, 13.6, 8.36], [0.0, 11.1, 9.3], [1.79, 10.23, 10.03], [3.57, 8.1, 10.21], [0.0, 13.02, 10.34], [1.79, 12.16, 11.02], [1.79, 9.73, 12.12], [0.0, 8.88, 12.86], [0.0, 13.83, 12.96], [1.79, 11.68, 13.06], [0.0, 10.83, 13.8], [3.57, 8.39, 14.91], [1.79, 7.54, 15.64], [1.79, 12.49, 15.74], [3.57, 10.34, 15.85], [1.79, 9.49, 16.58], [3.57, 14.14, 17.69], [1.79, 13.29, 18.42], [3.57, 11.14, 18.53], [1.79, 8.99, 18.63], [0.0, 8.14, 19.37], [1.79, 12.8, 20.47], [0.0, 11.95, 21.21], [1.79, 9.8, 21.31], [3.57, 7.64, 21.42], [0.0, 13.9, 22.15], [3.52, 11.46, 23.25], [1.73, 10.6, 23.97], [3.56, 8.45, 24.1], [3.51, 13.4, 24.21], [1.72, 12.54, 24.95], [1.68, 10.07, 26.0], [3.51, 9.28, 26.76], [1.9, 7.13, 26.91], [1.62, 12.0, 26.99], [3.39, 11.12, 27.67], [2.67, 3.52, 47.19], [0.89, 5.3, 46.39], [2.68, 3.52, 45.68], [0.88, 5.31, 43.86], [2.67, 7.08, 43.1], [0.89, 5.3, 42.37], [2.68, 7.08, 40.55], [0.89, 5.3, 39.8], [2.68, 7.08, 39.05], [0.89, 5.3, 37.23], [2.68, 7.08, 36.48], [0.89, 5.3, 35.73], [2.68, 7.08, 33.92], [0.88, 5.3, 33.14], [2.65, 7.09, 32.43], [1.09, 5.1, 30.55], [2.24, 7.17, 29.89], [0.38, 5.63, 29.34], [2.67, 14.17, 47.19], [0.89, 1.74, 46.39], [2.68, 14.18, 45.68], [0.88, 1.76, 43.86], [2.67, 3.53, 43.1], [0.89, 1.75, 42.37], [2.68, 3.53, 40.55], [0.89, 1.75, 39.8], [2.68, 3.53, 39.05], [0.89, 1.75, 37.23], [2.68, 3.53, 36.48], [0.89, 1.75, 35.73], [2.68, 3.53, 33.92], [0.93, 1.75, 33.2], [2.71, 3.5, 32.44], [1.28, 1.82, 30.52], [2.95, 3.5, 29.96], [1.18, 1.61, 29.02], [2.67, 10.62, 47.19], [0.89, 12.4, 46.39], [2.68, 10.63, 45.68], [0.88, 12.41, 43.86], [2.67, -0.02, 43.1], [0.89, 12.41, 42.37], [2.68, -0.02, 40.55], [0.89, 12.41, 39.8], [2.68, -0.02, 39.05], [0.89, 12.41, 37.23], [2.68, -0.02, 36.48], [0.89, 12.41, 35.73], [2.68, -0.02, 33.92], [0.9, 12.4, 33.14], [2.7, -0.01, 32.43], [0.7, 12.21, 30.55], [3.11, 0.06, 29.89], [1.4, 12.73, 29.34], [2.67, 7.07, 47.19], [0.89, 8.85, 46.39], [2.68, 7.08, 45.68], [0.88, 8.86, 43.86], [2.67, 10.63, 43.1], [0.89, 8.86, 42.37], [2.68, 10.63, 40.55], [0.89, 8.86, 39.8], [2.68, 10.63, 39.05], [0.89, 8.86, 37.23], [2.68, 10.63, 36.48], [0.89, 8.86, 35.73], [2.68, 10.63, 33.92], [0.85, 8.85, 33.2], [2.65, 10.6, 32.44], [0.51, 8.92, 30.52], [2.4, 10.6, 29.96], [0.6, 8.71, 29.02]], "largest_force_eV_per_A": 0.038}, "run_times": ["structure search with the learned potential PET-MAD and D3 (152 atoms): 323 s on 16 vCPUs (AMD EPYC).", "r²SCAN+rVV10 potentials and edges of a bulk crystal in our DFT code, 2 runs (3 to 5 atoms): 5 to 7 s each on 16 vCPUs (AMD EPYC, Intel Xeon).", "HSE06 band edges of a bulk crystal in our DFT code, 2 runs (3 to 5 atoms): 7 to 8 s each on 16 vCPUs (AMD EPYC, Intel Xeon).", "r²SCAN+rVV10 relaxation of a slab in our DFT code, 3 runs (72 to 152 atoms): 84 to 1,298 s each on 16 vCPUs (AMD EPYC).", "r²SCAN+rVV10 single point of a slab in our DFT code, 3 runs (72 to 152 atoms): 50 to 262 s each on 16 vCPUs (AMD EPYC)."]}